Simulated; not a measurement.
{"material": "I-4 Ti₃Ge(101) on P-6c2 BaTiSi₃O₉(11-20)", "family": "metals on semiconductors and insulators", "design": {"substrate": "BaTiSi3O9", "film": "Ti3Ge", "fit": 1}, "method": "One abrupt interface between two stoichiometric slabs in vacuum, at 0 K, with the film strained to the substrate. Indices are on the axes of each space group's standard setting. Each crystal was relaxed beforehand in r²SCAN+rVV10 in VASP. The learned potential PET-MAD ranked its faces and endings, and with D3 chose the arrangement, and but for magnetic metals and some other magnets set the film's thinning and inner displacements and each slab's far face, which DFT holds as they are. r²SCAN+rVV10 in our DFT code (PAW, 480 eV, dipole correction) relaxed up to 6 Å on each side of the interface, and the same atoms of each slab alone, for up to three pairs of endings. The values are those of the pair with the highest work of separation less the cost of its two cuts, which is the potential's less what the bare slabs gain in DFT. That pair's bare substrate is then looked up in a table, made once beforehand, of the slabs that this library's calculations relaxed for the same cut of that face. The lowest in the same cell and on the same k-mesh is taken, unless one on another mesh, or in a smaller cell that tiles this one, is clearly lower. Any with more paired anions is passed over. The table's slab is run as it stands, in this cell and on this k-mesh, and here it's 0.24 J/m² lower than the search's own. So the work of separation, the substrate's bare levels and the dipole are that slab's. The bare film is the search's own, and may not be its lowest. The field that carries the joined cell's band edges to the interface is still fitted with the search's own slab. Band edges are those of the unstrained bulk crystals in HSE06, plus any spin–orbit shift, lined up by the atoms' potentials in each slab's middle, and followed to the interface along any field there. The spin–orbit shifts of BaTiSi₃O₉ are from r²SCAN in VASP.", "check_against_measurements": {"summary": "The barriers were compared with published measurements on 249 pairs, whatever face was measured and with a pair's two barriers related by its measured gap, and were 0.45 eV off for electrons and 0.53 for holes (root mean square), with the largest misses on wide gaps. Their differences between two substrates under one metal beat predicting none, though for electrons only narrowly without the gaps of over 5 eV, but those between two metals on one substrate didn't: they were 0.44 eV off against 0.38, though 70% of those measured at 0.2 eV or more had the right sign. The works were compared with those of 62 pairs, mostly from liquid drops on ceramics or glass and then raised by 28% (the median by which the solid metals' calculated surface energies exceed their liquids' measured surface tensions), and were 0.76 J/m² too high on average, most of all on nitrides, SiC and diamond, and their differences were worse than predicting none (1.04 against 0.54 J/m²). The dipole is unchecked. Where two metals' barriers were calculated to differ by 0.65 eV or more, the measured difference was typically a third of that, so a ranking of metals is the calculation's, and may not hold in real contacts. The 25 electron barriers that were calculated at 0.6 eV or less, with 1.5 eV or more for holes, were 0.5 eV too low on average. About a fifth of the library was added after this comparison: most of its magnets, ordered alloys and semimetals, every crystal of over 24 atoms, and those with Pr, Nd or a noble gas. Eleven electron barriers with those metals, seven of them Cr's, were then 0.77 eV off, or 0.43 without Cr on BN, which was 2.2 eV too low. Three more were stopped unfinished.", "properties": {"electron barrier": {"bar": "missed, with an error in a change of substrate of 0.63 eV, against a bar of 0.40 and 1.31 for predicting no change", "least_change_taken_as_resolved": "0.65 eV"}, "hole barrier": {"bar": "missed, with an error in a change of substrate of 0.80 eV, against a bar of 0.40 and 1.71 for predicting no change", "least_change_taken_as_resolved": "0.8 eV"}}, "failed": {"a barrier's change between two metals on one substrate": "an error of 0.44 eV, against a bar of 0.40 and 0.38 for predicting no change", "work of separation": "an error in a change of 1.04 J/m², against a bar of 0.45 and 0.54 for predicting no change"}}, "known_limit": "Against measurements of liquid metals on crystals with a gap, this method's works of separation did worse than predicting no change. They are those of ideal, clean faces, and can be many times the measured ones, above all on diamond, SiC and nitrides.", "warnings": ["Only those faces of BaTiSi₃O₉ that have small cells were tried, so it may have one of lower energy.", "Nothing tests how far the two crystals would react in time, or whether this interface could be grown. Other faces, endings or oxygen contents can give very different values."], "caution": "Some of these results are doubtful; see the notes after them.", "substrate": {"formula": "BaTiSi3O9", "space_group": "P-6c2", "lattice_lengths_A": [6.63, 6.63, 9.784], "face": "(11-20)", "cells_in_the_ending": 1, "outer_planes_before_relaxing": "O, SiO₃ at 0.6 Å, Si at 1.1 Å, O₄ at 1.5 Å (the cut goes through a plane of SiO₅, and leaves it partly filled, with O)", "on_the_relaxed_bare_face": "each element's outermost atom lies at a depth of 0.0 Å for O, 0.5 Å for Si, 1.6 Å for Ba and 2.1 Å for Ti", "hse06_gap_eV": 5.07, "r2scan_rvv10_gap_without_spin_orbit_coupling_eV": 3.72, "spin_orbit_coupling_included": true, "bare_ionisation_energy_eV": 9.24, "bare_electron_affinity_eV": 4.18}, "film": {"formula": "Ti3Ge", "space_group": "I-4", "lattice_lengths_A": [10.184, 10.184, 5.129], "face": "(101)", "cells_in_the_ending": 1, "outer_planes_before_relaxing": "Ti₂, TiGe at 0.8 Å, Ti₂Ge at 1.3 Å, Ti at 1.8 Å", "on_the_relaxed_bare_face": "each element's outermost atom lies at a depth of 0.0 Å for Ti and 0.3 Å for Ge", "note": "The lattice lengths are the unstrained crystal's, and the bare levels the strained film's.", "bare_work_function_eV": 3.77}, "fit": "2 cells of Ti₃Ge(101) on 1 of BaTiSi₃O₉(11-20), with [010] along [0001], in 112.4 Å² and 264 atoms; the film is strained by +0.7% and −3.9% in the plane and +1.2% along its normal", "values": {"electron_barrier_eV": 0.59, "hole_barrier_eV": 4.48, "work_of_separation_J_per_m2": 1.87, "shortest_distance_across_A": 2.05, "interface_dipole_eV": -0.99}, "standard_errors": {"electron_barrier_eV": 0.2, "hole_barrier_eV": 0.2, "work_of_separation_J_per_m2": 0.01, "shortest_distance_across_A": 0.03, "interface_dipole_eV": 0.25}, "definitions": {"electron_barrier_eV": "The substrate's conduction edge less the Fermi level.", "hole_barrier_eV": "The Fermi level less the substrate's valence edge.", "work_of_separation_J_per_m2": "The energy to part the interface into two relaxed slabs, with the film still strained.", "shortest_distance_across_A": "The shortest distance between an atom of the substrate and one of the film.", "interface_dipole_eV": "How far joining raises the film's levels against the substrate's, from where a common vacuum level puts them.", "standard_errors": "Rough allowances for tied endings or joined cells, a field in a slab, charge in r²SCAN's bands or a semimetal's gap on the k-mesh. They aren't statistical, and leave out the method's own error."}, "search": ["the learned potential PET-MAD, with D3's dispersion, relaxed 48 placings of 3 pairs of endings, and has a work of separation of 2.35 J/m² for this one, against its own bare slabs", "BaTiSi₃O₉ ends, before relaxing and in one cell of its face, in O, SiO₃ at 0.6 Å, Si at 1.1 Å, O₄ at 1.5 Å (the cut goes through a plane of SiO₅, and leaves it partly filled, with O)", "Ti₃Ge ends, before relaxing and in one cell of its face, in Ti₂, TiGe at 0.8 Å, Ti₂Ge at 1.3 Å, Ti at 1.8 Å"], "other_endings": ["with Ti₃Ge ending in Ge, Ti₂ at 0.7 Å, Ti₃ at 1.2 Å, TiGe at 1.8 Å, the search's own cells rank 0.04 J/m² behind in the same DFT, and that pair was taken no further", "with Ti₃Ge ending in Ti, TiGe at 0.6 Å, Ti₂Ge at 1.1 Å, Ti at 1.6 Å (the cut goes through a plane of Ti₂, and leaves it partly filled, with Ti), the search's own cells rank 0.17 J/m² behind in the same DFT, and that pair was taken no further", "another pair of endings ties with the first, in this ranking or in the potential's alone, so its values could have come first"], "bonding": "shortest distance across 2.05 Å (Ti–O, the film's atom first); contacts within 1.17 times their covalent radii and 0.7 Å of both atoms' shortest: Ti–O 12.5 per nm² at 2.05–2.44 Å, Ge–Si 0.9 per nm² at 2.28 Å, Ti–Si 5.3 per nm² at 2.66–3.13 Å, Ti–Ti 0.9 per nm² at 2.75 Å, Ge–Ba 0.9 per nm² at 3.90 Å", "structure": {"cell_A": [[9.784, 0.0, 0.0], [0.0, 11.484, 0.0], [0.0, 0.0, 50.4]], "symbols": "O O O Si O Si O O O O Si O Ba Ba Ti Ti O Si O O O O O Si O O O Si Si O O O Si O O O O O Si O Ba Ba Ti Ti O Si O O O O O Si O O O Si Si O O O Si O O O O O Si O Ba Ba Ti Ti O Si O O O O O Si O O O Si Si O O O Si O O O O O Si O Ba Ba Ti Ti O Si O O O O O Si O O O Si Si O O O Si O O O O O Si O Ba Ba Ti Ti O Si O O O O O Si O O O Si Si O O O Si O O O O O Si O Ba Ba Ti Ti O Si O O O O Si O Si O O O Ge Ti Ti Ti Ti Ti Ti Ge Ti Ti Ti Ge Ge Ti Ti Ti Ge Ti Ti Ti Ti Ti Ti Ge Ti Ti Ti Ge Ge Ti Ti Ti Ge Ti Ti Ti Ti Ti Ti Ge Ti Ti Ti Ge Ge Ti Ti Ti Ge Ti Ti Ti Ti Ti Ti Ge Ti Ti Ti Ge Ge Ti Ti Ti Ge Ti Ti Ti Ti Ti Ti Ge Ti Ti Ti Ge Ge Ti Ti Ti Ge Ti Ti Ti Ti Ti Ti Ge Ti Ti Ti Ge Ge Ti Ti Ti", "substrate_atoms": 168, "positions_from_the_learned_potential_A": [[2.42, 4.18, 7.68], [1.1, 7.5, 8.96], [3.82, 7.52, 9.0], [2.44, 3.46, 9.02], [2.45, 9.84, 9.16], [2.45, 8.19, 9.4], [1.12, 0.6, 9.85], [3.76, 0.61, 9.85], [3.79, 3.26, 9.89], [1.11, 3.25, 9.91], [2.45, 11.14, 10.08], [7.34, 6.98, 10.26], [9.76, 5.99, 10.42], [4.93, 5.97, 10.45], [0.19, 1.86, 10.81], [4.69, 1.87, 10.81], [2.43, 8.07, 11.11], [7.32, 11.1, 11.22], [6.05, 3.13, 11.28], [8.64, 3.15, 11.28], [8.68, 0.39, 11.34], [5.97, 0.37, 11.38], [2.45, 10.68, 11.67], [7.34, 7.9, 11.54], [7.34, 9.55, 11.15], [1.11, 1.81, 12.37], [3.77, 1.83, 12.36], [7.34, 3.36, 12.22], [2.44, 9.14, 12.3], [8.7, 7.67, 12.39], [5.99, 7.66, 12.39], [2.43, 4.14, 12.52], [2.44, 2.58, 12.88], [7.33, 4.86, 12.91], [1.1, 6.29, 13.1], [3.8, 6.27, 13.1], [3.77, 9.07, 13.23], [1.12, 9.08, 13.24], [2.45, 5.51, 13.47], [7.34, 2.32, 13.51], [0.09, 11.33, 14.14], [4.79, 11.33, 14.13], [0.01, 7.64, 13.92], [4.89, 7.64, 13.92], [2.45, 2.31, 14.47], [7.34, 5.48, 14.44], [6.0, 9.08, 14.72], [8.68, 9.08, 14.72], [8.68, 6.3, 14.82], [6.0, 6.3, 14.82], [2.45, 4.95, 15.02], [7.34, 2.57, 15.16], [7.34, 4.18, 15.46], [1.1, 7.59, 15.57], [3.79, 7.59, 15.57], [7.34, 9.17, 15.6], [2.45, 3.43, 15.66], [8.68, 1.85, 15.68], [6.0, 1.85, 15.68], [2.45, 9.92, 15.79], [2.45, 8.31, 16.09], [7.34, 10.69, 16.24], [1.1, 0.56, 16.43], [3.79, 0.56, 16.43], [3.79, 3.33, 16.54], [1.1, 3.33, 16.54], [2.45, 11.23, 16.79], [7.34, 8.1, 16.84], [0.0, 5.74, 17.28], [4.89, 5.74, 17.28], [0.0, 1.91, 17.28], [4.89, 1.91, 17.28], [2.45, 8.1, 17.73], [7.34, 11.23, 17.78], [6.0, 3.33, 18.03], [8.68, 3.33, 18.03], [8.68, 0.56, 18.14], [6.0, 0.56, 18.14], [2.45, 10.69, 18.33], [7.34, 8.31, 18.47], [7.34, 9.92, 18.78], [1.1, 1.85, 18.89], [3.79, 1.85, 18.89], [7.34, 3.43, 18.91], [2.45, 9.17, 18.97], [8.68, 7.59, 19.0], [6.0, 7.59, 19.0], [2.45, 4.18, 19.11], [2.45, 2.57, 19.41], [7.34, 4.95, 19.55], [1.1, 6.3, 19.74], [3.79, 6.3, 19.74], [3.79, 9.08, 19.85], [1.1, 9.08, 19.85], [2.45, 5.49, 20.1], [7.34, 2.36, 20.15], [0.0, 0.0, 20.6], [4.89, 0.0, 20.6], [0.0, 7.66, 20.6], [4.89, 7.66, 20.6], [2.45, 2.36, 21.04], [7.34, 5.49, 21.1], [6.0, 9.08, 21.35], [8.68, 9.08, 21.35], [8.68, 6.3, 21.45], [6.0, 6.3, 21.45], [2.45, 4.95, 21.65], [7.34, 2.57, 21.79], [7.34, 4.18, 22.09], [1.1, 7.59, 22.2], [3.79, 7.59, 22.2], [7.34, 9.17, 22.23], [2.45, 3.43, 22.29], [8.68, 1.85, 22.31], [6.0, 1.85, 22.31], [2.45, 9.92, 22.42], [2.45, 8.31, 22.72], [7.34, 10.69, 22.87], [1.1, 0.56, 23.06], [3.79, 0.56, 23.06], [3.79, 3.33, 23.17], [1.1, 3.33, 23.17], [2.45, 11.23, 23.4], [7.23, 8.13, 23.49], [9.78, 5.74, 23.79], [4.91, 5.78, 23.81], [0.03, 1.92, 23.91], [4.86, 1.96, 23.89], [2.46, 8.09, 24.37], [7.34, 11.24, 24.38], [5.99, 3.31, 24.69], [8.7, 3.34, 24.58], [8.68, 0.54, 24.75], [6.03, 0.61, 24.71], [2.51, 10.66, 24.95], [7.18, 8.31, 25.12], [7.3, 9.94, 25.42], [1.04, 1.82, 25.65], [3.71, 1.94, 25.5], [7.39, 3.42, 25.46], [2.33, 9.15, 25.6], [8.46, 7.45, 25.61], [5.77, 7.74, 25.66], [2.38, 3.87, 26.77], [2.4, 2.28, 26.41], [7.36, 4.99, 25.98], [1.11, 6.19, 26.34], [3.6, 6.15, 27.01], [3.48, 8.98, 26.69], [0.9, 9.12, 26.33], [2.17, 5.4, 27.4], [7.57, 2.43, 26.77], [9.5, 11.44, 27.13], [4.73, 11.36, 26.72], [9.78, 7.57, 26.99], [4.68, 7.57, 27.34], [2.58, 1.35, 27.82], [7.36, 5.53, 27.5], [5.61, 9.31, 28.09], [8.36, 8.8, 27.84], [8.79, 6.08, 28.06], [6.22, 6.54, 28.02], [7.03, 2.63, 28.3], [6.99, 4.26, 28.47], [7.13, 9.46, 28.67], [8.02, 2.03, 29.42], [5.65, 1.78, 28.41], [7.45, 11.02, 29.02], [3.26, 10.93, 42.72], [7.81, 7.71, 42.14], [5.1, 9.31, 41.84], [0.64, 6.32, 41.8], [2.07, 8.91, 41.59], [5.83, 5.68, 41.55], [2.88, 4.68, 41.05], [3.84, 7.18, 40.91], [4.43, 2.7, 40.14], [3.37, 0.06, 40.04], [6.38, 7.88, 39.85], [5.68, 10.44, 39.64], [1.5, 9.89, 39.36], [1.77, 7.05, 39.27], [3.83, 8.88, 38.72], [4.57, 5.92, 38.61], [8.1, 7.54, 37.97], [2.56, 4.29, 37.73], [0.08, 5.75, 37.34], [0.53, 8.77, 37.24], [2.16, 11.05, 37.11], [5.67, 7.82, 36.87], [2.78, 7.05, 36.68], [3.89, 9.46, 36.07], [4.35, 5.07, 35.68], [3.31, 2.38, 35.41], [1.47, 4.47, 35.17], [0.75, 7.02, 35.1], [6.43, 6.3, 34.86], [1.62, 9.35, 34.61], [3.83, 11.2, 34.07], [4.66, 8.12, 34.01], [3.26, 4.09, 33.39], [2.52, 6.57, 33.22], [0.21, 7.94, 32.39], [5.46, 5.36, 32.71], [7.19, 7.61, 32.77], [5.7, 10.11, 32.28], [2.81, 9.32, 32.14], [3.9, 0.16, 31.28], [4.32, 7.36, 31.3], [3.24, 4.77, 30.84], [2.04, 7.21, 29.9], [0.93, 9.53, 30.24], [6.46, 8.39, 30.58], [6.24, 5.84, 30.03], [3.89, 2.03, 29.5], [4.08, 9.51, 29.6], [8.15, 5.19, 42.72], [2.91, 1.96, 42.14], [0.21, 3.56, 41.84], [5.53, 0.58, 41.8], [6.96, 3.16, 41.59], [0.94, 11.42, 41.55], [7.77, 10.43, 41.05], [8.73, 1.44, 40.91], [9.32, 8.45, 40.14], [8.26, 5.81, 40.04], [1.49, 2.14, 39.85], [0.79, 4.69, 39.64], [6.39, 4.15, 39.36], [6.66, 1.31, 39.27], [8.72, 3.14, 38.72], [9.46, 0.18, 38.61], [3.21, 1.8, 37.97], [7.45, 10.03, 37.73], [4.97, 0.01, 37.34], [5.42, 3.03, 37.24], [7.05, 5.31, 37.11], [0.78, 2.07, 36.87], [7.67, 1.31, 36.68], [8.79, 3.71, 36.07], [9.24, 10.82, 35.68], [8.2, 8.12, 35.41], [6.36, 10.21, 35.17], [5.64, 1.28, 35.1], [1.48, 0.61, 34.75], [6.58, 3.57, 34.66], [8.74, 5.43, 34.07], [9.52, 2.43, 33.9], [8.33, 9.84, 33.43], [7.44, 0.79, 33.01], [4.94, 2.11, 32.74], [0.63, 11.14, 32.47], [2.19, 1.87, 32.44], [0.76, 4.39, 32.23], [7.6, 3.53, 32.15], [8.53, 5.85, 31.45], [9.29, 1.78, 30.98], [8.26, 10.31, 30.91], [6.43, 0.96, 30.37], [5.43, 3.57, 30.79], [1.55, 3.03, 30.11], [1.85, 0.44, 29.72], [8.91, 7.7, 29.64], [0.33, 5.25, 29.45]], "relaxed_positions_A": [[2.42, 4.18, 7.68], [1.1, 7.5, 8.96], [3.82, 7.52, 9.0], [2.44, 3.46, 9.02], [2.45, 9.84, 9.16], [2.45, 8.19, 9.4], [1.12, 0.6, 9.85], [3.76, 0.61, 9.85], [3.79, 3.26, 9.89], [1.11, 3.25, 9.91], [2.45, 11.14, 10.08], [7.34, 6.98, 10.26], [9.76, 5.99, 10.42], [4.93, 5.97, 10.45], [0.19, 1.86, 10.81], [4.69, 1.87, 10.81], [2.43, 8.07, 11.11], [7.32, 11.1, 11.22], [6.05, 3.13, 11.28], [8.64, 3.15, 11.28], [8.68, 0.39, 11.34], [5.97, 0.37, 11.38], [2.45, 10.68, 11.67], [7.34, 7.9, 11.54], [7.34, 9.55, 11.15], [1.11, 1.81, 12.37], [3.77, 1.83, 12.36], [7.34, 3.36, 12.22], [2.44, 9.14, 12.3], [8.7, 7.67, 12.39], [5.99, 7.66, 12.39], [2.43, 4.14, 12.52], [2.44, 2.58, 12.88], [7.33, 4.86, 12.91], [1.1, 6.29, 13.1], [3.8, 6.27, 13.1], [3.77, 9.07, 13.23], [1.12, 9.08, 13.24], [2.45, 5.51, 13.47], [7.34, 2.32, 13.51], [0.09, 11.33, 14.14], [4.79, 11.33, 14.13], [0.01, 7.64, 13.92], [4.89, 7.64, 13.92], [2.45, 2.31, 14.47], [7.34, 5.48, 14.44], [6.0, 9.08, 14.72], [8.68, 9.08, 14.72], [8.68, 6.3, 14.82], [6.0, 6.3, 14.82], [2.45, 4.95, 15.02], [7.34, 2.57, 15.16], [7.34, 4.18, 15.46], [1.1, 7.59, 15.57], [3.79, 7.59, 15.57], [7.34, 9.17, 15.6], [2.45, 3.43, 15.66], [8.68, 1.85, 15.68], [6.0, 1.85, 15.68], [2.45, 9.92, 15.79], [2.45, 8.31, 16.09], [7.34, 10.69, 16.24], [1.1, 0.56, 16.43], [3.79, 0.56, 16.43], [3.79, 3.33, 16.54], [1.1, 3.33, 16.54], [2.45, 11.23, 16.79], [7.34, 8.1, 16.84], [0.0, 5.74, 17.28], [4.89, 5.74, 17.28], [0.0, 1.91, 17.28], [4.89, 1.91, 17.28], [2.45, 8.1, 17.73], [7.34, 11.23, 17.78], [6.0, 3.33, 18.03], [8.68, 3.33, 18.03], [8.68, 0.56, 18.14], [6.0, 0.56, 18.14], [2.45, 10.69, 18.33], [7.34, 8.31, 18.47], [7.34, 9.92, 18.78], [1.1, 1.85, 18.89], [3.79, 1.85, 18.89], [7.34, 3.43, 18.91], [2.45, 9.17, 18.97], [8.68, 7.59, 19.0], [6.0, 7.59, 19.0], [2.45, 4.18, 19.11], [2.45, 2.57, 19.41], [7.34, 4.95, 19.55], [1.1, 6.3, 19.74], [3.79, 6.3, 19.74], [3.79, 9.08, 19.85], [1.1, 9.08, 19.85], [2.45, 5.49, 20.1], [7.34, 2.36, 20.15], [0.0, 0.0, 20.6], [4.89, 0.0, 20.6], [0.0, 7.66, 20.6], [4.89, 7.66, 20.6], [2.45, 2.36, 21.04], [7.34, 5.49, 21.1], [6.0, 9.08, 21.35], [8.68, 9.08, 21.35], [8.68, 6.3, 21.45], [6.0, 6.3, 21.45], [2.45, 4.95, 21.65], [7.34, 2.57, 21.79], [7.34, 4.18, 22.09], [1.1, 7.59, 22.2], [3.79, 7.59, 22.2], [7.34, 9.17, 22.23], [2.45, 3.43, 22.29], [8.68, 1.85, 22.31], [6.0, 1.85, 22.31], [2.45, 9.92, 22.42], [2.45, 8.31, 22.72], [7.34, 10.69, 22.87], [1.1, 0.56, 23.06], [3.79, 0.56, 23.06], [3.79, 3.33, 23.17], [1.1, 3.33, 23.17], [2.45, 11.23, 23.41], [7.26, 8.11, 23.47], [9.78, 5.73, 23.85], [4.9, 5.77, 23.92], [0.04, 1.91, 23.94], [4.85, 1.94, 23.92], [2.43, 8.08, 24.35], [7.34, 11.23, 24.39], [6.01, 3.29, 24.7], [8.72, 3.35, 24.6], [8.67, 0.56, 24.76], [6.0, 0.57, 24.72], [2.51, 10.66, 24.95], [7.2, 8.3, 25.11], [7.34, 9.92, 25.41], [1.05, 1.82, 25.64], [3.71, 1.97, 25.49], [7.4, 3.41, 25.48], [2.31, 9.15, 25.59], [8.46, 7.43, 25.6], [5.78, 7.74, 25.62], [2.31, 3.9, 26.73], [2.4, 2.31, 26.43], [7.34, 4.99, 25.99], [1.17, 6.27, 26.31], [3.68, 6.11, 26.91], [3.48, 8.95, 26.65], [0.87, 9.15, 26.3], [2.21, 5.45, 27.37], [7.59, 2.43, 26.8], [9.51, 11.47, 27.16], [4.66, 11.36, 26.77], [9.79, 7.6, 27.0], [4.69, 7.57, 27.34], [2.62, 1.38, 27.81], [7.39, 5.53, 27.5], [5.61, 9.33, 28.05], [8.34, 8.79, 27.83], [8.84, 6.04, 28.01], [6.25, 6.54, 28.0], [7.02, 2.63, 28.33], [7.0, 4.26, 28.47], [7.12, 9.46, 28.69], [7.98, 2.04, 29.48], [5.63, 1.78, 28.41], [7.48, 11.03, 29.02], [3.25, 10.87, 42.78], [7.8, 7.65, 42.2], [5.1, 9.25, 41.9], [0.63, 6.26, 41.86], [2.07, 8.85, 41.65], [5.83, 5.62, 41.61], [2.87, 4.63, 41.12], [3.84, 7.12, 40.97], [4.42, 2.65, 40.2], [3.36, 0.01, 40.11], [6.38, 7.83, 39.92], [5.68, 10.38, 39.7], [1.49, 9.83, 39.42], [1.77, 6.99, 39.34], [3.83, 8.83, 38.78], [4.57, 5.87, 38.67], [8.1, 7.48, 38.03], [2.56, 4.23, 37.79], [0.08, 5.7, 37.4], [0.53, 8.72, 37.3], [2.16, 10.99, 37.18], [5.67, 7.76, 36.93], [2.78, 6.99, 36.74], [3.89, 9.4, 36.13], [4.34, 5.02, 35.74], [3.3, 2.32, 35.47], [1.47, 4.41, 35.24], [0.75, 6.96, 35.17], [6.44, 6.25, 34.91], [1.61, 9.31, 34.65], [3.83, 11.13, 34.1], [4.66, 8.09, 34.06], [3.26, 4.03, 33.44], [2.49, 6.51, 33.2], [0.19, 7.93, 32.48], [5.44, 5.31, 32.75], [7.18, 7.52, 32.76], [5.69, 10.06, 32.33], [2.79, 9.3, 32.15], [3.91, 0.11, 31.29], [4.38, 7.32, 31.45], [3.2, 4.68, 30.89], [2.12, 7.12, 30.01], [0.89, 9.41, 30.26], [6.49, 8.36, 30.59], [6.2, 5.84, 30.0], [3.88, 2.01, 29.52], [4.19, 9.44, 29.67], [8.15, 5.13, 42.78], [2.91, 1.91, 42.2], [0.2, 3.51, 41.9], [5.52, 0.52, 41.86], [6.96, 3.11, 41.65], [0.94, 11.36, 41.61], [7.77, 10.37, 41.12], [8.73, 1.38, 40.97], [9.32, 8.39, 40.2], [8.26, 5.75, 40.11], [1.48, 2.09, 39.92], [0.78, 4.64, 39.7], [6.39, 4.09, 39.42], [6.66, 1.25, 39.34], [8.72, 3.08, 38.78], [9.46, 0.13, 38.67], [3.21, 1.74, 38.03], [7.45, 9.97, 37.79], [4.97, -0.05, 37.4], [5.42, 2.97, 37.3], [7.05, 5.25, 37.18], [0.78, 2.02, 36.93], [7.67, 1.25, 36.74], [8.78, 3.66, 36.13], [9.24, 10.76, 35.74], [8.2, 8.06, 35.47], [6.36, 10.15, 35.24], [5.64, 1.22, 35.17], [1.49, 0.56, 34.81], [6.57, 3.52, 34.7], [8.76, 5.35, 34.08], [9.5, 2.4, 33.92], [8.31, 9.77, 33.48], [7.42, 0.76, 33.05], [4.93, 2.08, 32.76], [0.61, 11.08, 32.54], [2.21, 1.81, 32.48], [0.77, 4.35, 32.25], [7.62, 3.48, 32.18], [8.59, 5.82, 31.42], [9.25, 1.68, 31.06], [8.26, 10.31, 30.94], [6.44, 0.92, 30.41], [5.43, 3.55, 30.82], [1.51, 2.93, 30.14], [1.78, 0.34, 29.84], [8.87, 7.65, 29.59], [0.41, 5.17, 29.43]], "largest_force_eV_per_A": 0.038}, "notes_on_the_results": {"warnings": ["Alone, the slab of BaTiSi₃O₉ has states deep in its gap, as a face that isn't fully reconstructed does. Its bare levels, the dipole and the work may therefore be far from a real surface's, and so may the line-up where the crystals hardly bond.", "The Fermi level has reached r²SCAN's own conduction band, whose carriers hold it back, so the barriers are less sure. The edges are read just behind the relaxed atoms.", "Alone, the slab of BaTiSi₃O₉ has rearranged, moving an atom of O by 2.1 Å. Its bare levels are that slab's, and the work is measured against it.", "The method joins the film to the table's slab again only where under 0.5 J/m² of work is left, so this joined cell is the search's own, and may not be the lowest. A lower one would have a higher work, and could have another line-up and dipole.", "The comparison with measurements had each search's own bare slabs and joined cell, so it doesn't test a work that is found this way."]}, "run_times": ["structure search with the learned potential PET-MAD and D3 (264 atoms): 1,575 s on 16 vCPUs (AMD EPYC).", "r²SCAN+rVV10 potentials and edges of a bulk crystal in our DFT code (28 atoms): 8 s on 16 vCPUs (AMD EPYC).", "HSE06 band edges of a bulk crystal in our DFT code (28 atoms): 24 s on 60 vCPUs (Intel Xeon).", "r²SCAN+rVV10 relaxation of a slab in our DFT code, 7 runs (96 to 264 atoms): 87 to 4,004 s each on 16 vCPUs (AMD EPYC, Intel Xeon).", "r²SCAN+rVV10 single point of a slab in our DFT code, 3 runs (264 atoms): 454 to 1,020 s each on 60 vCPUs (AMD EPYC, Intel Xeon).", "r²SCAN+rVV10 single point of a slab in our DFT code, 4 runs (96 to 168 atoms): 147 to 633 s each on 16 vCPUs (AMD EPYC, Intel Xeon).", "r²SCAN+rVV10 single point of the table's slab in our DFT code (168 atoms): 304 s on 16 vCPUs (AMD EPYC).", "HSE06 band edges of BaTiSi₃O₉, at listed points and over the zone, in our DFT code (28 atoms): 31 s on 16 vCPUs (AMD EPYC)."]}